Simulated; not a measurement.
{"formula": "Ta2O3(SeO3)2", "space_group": "P2_1/c", "property": "Bader charges", "method": {"name": "r²SCAN, with Bader's analysis of the density", "program": "our DFT code", "known_error": "In our tests on over 100 crystals, our DFT code's and VASP's mean charges of an element differed by 0.01 e in the median, and by about 0.3 e at most, in perchlorates, where our DFT code's match a calculation with all the electrons."}, "notes": ["A Bader charge is not an oxidation state: in a salt it's usually smaller, and in an alloy it also counts how the atoms share the space.", "Our own script averages the atoms' charges, and gives any maximum of the density on a bond between two like atoms of a non-metal or metalloid to those atoms.", "The values leave out spin–orbit coupling.", "The remaining notes are on the crystal's structure and ground state.", "In a wide-gap oxide of Ti, V, Nb, Ta, Mo or W, the gap in r²SCAN is typically 0 to 15% below the measured edge of absorption, by our tests."], "values": {"mean_charges_e": {"Ta": 3.09, "Se": 2.19, "O": -1.17}, "mean_basin_volumes_Å3": {"Ta": 9.1, "Se": 16.4, "O": 15.1}}, "structure": {"cell": {"a": 7.194, "b": 7.455, "c": 14.436, "beta": 103.2}, "sites": [["Ta", "4e", 0.0529, 0.2032, 0.9317], ["Ta", "4e", 0.3712, 0.0035, 0.6011], ["Se", "4e", 0.1443, 0.6169, 0.8114], ["Se", "4e", 0.443, 0.0674, 0.8367], ["O", "2a", 0, 0, 0], ["O", "2d", 0.5, 0, 0.5], ["O", "4e", 0.0952, 0.5863, 0.6916], ["O", "4e", 0.1201, 0.0972, 0.3474], ["O", "4e", 0.1667, 0.6631, 0.0552], ["O", "4e", 0.2175, 0.1989, 0.5433], ["O", "4e", 0.2842, 0.0601, 0.9066], ["O", "4e", 0.2914, 0.0481, 0.726], ["O", "4e", 0.3861, 0.6433, 0.8283], ["O", "4e", 0.4833, 0.21, 0.3338]], "relaxed_in": "r²SCAN", "starting_structure": "a guess, made by putting other elements into another crystal's structure, and relaxing or resizing it with learned potentials"}, "ground_state": {"method": "r²SCAN", "program": "our DFT code", "energy_above_hull_meV_per_atom": 0, "magnetic_order": "none"}, "run_times": {"this_property": ["Our DFT code, r²SCAN single point with Bader charges (52 atoms, 60 k-points): 47 s on 16 vCPUs (AMD EPYC)."]}}